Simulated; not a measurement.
{"series": "Adsorption of HCl on monoclinic HfO₂(001), beyond DFT", "what_changes": "how the surface is ended", "about": "These values are gathered from the members' own records, and the series may have further members that aren't given here. A pair of members is compared in the methods that have both. The methods disagree on it if two put it in opposite orders, each by more than any stated margin, and it's otherwise too close to tell if one is within that margin. Signs are counted likewise. A percentage is null where the mean size is within the margin. Agreement between methods doesn't show that they're right.", "quantities": [{"quantity": "adsorption energy, in eV", "methods_and_checks": ["Plane-wave PAW DFT, with one adsorbate in a periodic slab's cell. A learned potential proposed the poses, r²SCAN+rVV10 relaxed the best, and the other functionals took its lowest structure, which they relaxed again on metals and left as it was elsewhere, so another form may be lower in them. Each value is for the lowest structure found in which the adsorbate stays whole, counted from the clean slab and the free adsorbate, and is negative for binding. A member that reacted in every start, or in effect in its lowest structure, is missing. Reactions weren't searched for and no barrier was calculated, so a member with no remark on a lower product may be only metastable too. Members can also differ in their cell, as each one's coverage shows, and unlike surfaces in their slab's thickness and in how fully they're ended. The methods beyond DFT are single points on r²SCAN+rVV10's structures. The RPA takes the whole slab and PBEsol's orbitals, and rSE adds renormalised single excitations. A CCSD(T)-corrected value is RPA+rSE's on the slab, or failing that r²SCAN+rVV10's, plus CCSD(T)'s difference from it on a capped cluster."], "members": [{"member": "aminated monoclinic HfO₂(001), with 3.8 bridging NH₂ and 3.8 bridging OH per nm²", "note": "0.9 per nm²; hydrogen-bonded; counted from a metastable form of the clean slab; the search also met a lower product of a reaction, at -1.46 eV in r²SCAN+rVV10; in r²SCAN+rVV10 its class is unchecked against measurements; in RPA+rSE its class is unchecked against measurements", "RPA+rSE": -0.26, "RPA": -0.17, "r²SCAN+rVV10": -0.34, "rev-vdW-DF2": -0.3, "RPBE-D3": -0.37, "HSE06-D3": -0.37, "ωB97M-V": -0.26}, {"member": "hydroxylated monoclinic HfO₂(001), with 7.6 bridging OH per nm²", "note": "0.9 per nm²; hydrogen-bonded; the search also met a lower product of a reaction, at -1.60 eV in r²SCAN+rVV10; in r²SCAN+rVV10 its class is unchecked against measurements; in RPA+rSE its class is unchecked against measurements", "RPA+rSE": -0.31, "RPA": -0.18, "r²SCAN+rVV10": -0.4, "rev-vdW-DF2": -0.34, "RPBE-D3": -0.33, "HSE06-D3": -0.4, "ωB97M-V": -0.31}], "agreement": {"margin": 0.05, "all methods": {"on_each_member's_sign": {"agree": 2, "disagree": 0}, "on_each_pair's_order": {"agree": 0, "disagree": 0, "too_close_to_tell": 1}}, "RPA against RPA+rSE": {"on_each_member's_sign": {"agree": 2, "disagree": 0}, "on_each_pair's_order": {"agree": 0, "disagree": 0, "too_close_to_tell": 1}, "mean_difference": 0.11, "mean_absolute_difference_as_percent_of_the_mean_size": 38.6, "mean_absolute_difference_in_changes_between_members_as_percent_of_their_mean_size": null}, "r²SCAN+rVV10 against RPA+rSE": {"on_each_member's_sign": {"agree": 2, "disagree": 0}, "on_each_pair's_order": {"agree": 0, "disagree": 0, "too_close_to_tell": 1}, "mean_difference": -0.085, "mean_absolute_difference_as_percent_of_the_mean_size": 29.8, "mean_absolute_difference_in_changes_between_members_as_percent_of_their_mean_size": null}, "rev-vdW-DF2 against RPA+rSE": {"on_each_member's_sign": {"agree": 2, "disagree": 0}, "on_each_pair's_order": {"agree": 0, "disagree": 0, "too_close_to_tell": 1}, "mean_difference": -0.035, "mean_absolute_difference_as_percent_of_the_mean_size": 12.3, "mean_absolute_difference_in_changes_between_members_as_percent_of_their_mean_size": null}, "RPBE-D3 against RPA+rSE": {"on_each_member's_sign": {"agree": 2, "disagree": 0}, "on_each_pair's_order": {"agree": 0, "disagree": 0, "too_close_to_tell": 1}, "mean_difference": -0.065, "mean_absolute_difference_as_percent_of_the_mean_size": 22.8, "mean_absolute_difference_in_changes_between_members_as_percent_of_their_mean_size": null}, "HSE06-D3 against RPA+rSE": {"on_each_member's_sign": {"agree": 2, "disagree": 0}, "on_each_pair's_order": {"agree": 0, "disagree": 0, "too_close_to_tell": 1}, "mean_difference": -0.1, "mean_absolute_difference_as_percent_of_the_mean_size": 35.1, "mean_absolute_difference_in_changes_between_members_as_percent_of_their_mean_size": null}, "ωB97M-V against RPA+rSE": {"on_each_member's_sign": {"agree": 2, "disagree": 0}, "on_each_pair's_order": {"agree": 0, "disagree": 0, "too_close_to_tell": 1}, "mean_difference": 0.0, "mean_absolute_difference_as_percent_of_the_mean_size": 0.0, "mean_absolute_difference_in_changes_between_members_as_percent_of_their_mean_size": null}}}]}